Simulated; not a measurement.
{"material": "P6₃/mmc Ti₃SiC₂(0001) on I4₁/amd GdVO₄(110)", "family": "metals on semiconductors and insulators", "design": {"substrate": "GdVO4", "film": "Ti3SiC2", "fit": 1}, "method": "One abrupt interface between two stoichiometric slabs in vacuum, at 0 K, with the film strained to the substrate. Each crystal was relaxed beforehand in r²SCAN+rVV10 in VASP. The learned potential PET-MAD ranked its faces and endings, and with D3 chose the arrangement, and but for a ferromagnet set the film's thinning and inner displacements and each slab's far face, which DFT holds as they are. r²SCAN+rVV10 in our DFT code (PAW, 480 eV, dipole correction) relaxed up to 6 Å on each side of the interface, and the same atoms of each slab alone, for up to three pairs of endings. The values are those of the pair with the highest work of separation less what its two cuts cost in the potential. Band edges are those of the unstrained bulk crystals in HSE06, plus any spin–orbit shift from r²SCAN in VASP, lined up by the atoms' potentials in each slab's middle, and followed to the interface along any field there.", "check_against_measurements": {"summary": "The barriers were compared with published measurements on 249 pairs, whatever face was measured and with a pair's two barriers related by its measured gap, and were 0.45 eV off for electrons and 0.53 for holes (root mean square), with the largest misses on wide gaps. Their differences between two substrates under one metal beat predicting none, though for electrons only narrowly without the gaps of over 5 eV, but those between two metals on one substrate didn't: they were 0.44 eV off against 0.38, though 70% of those measured at 0.2 eV or more had the right sign. The works were compared with those of 62 pairs, mostly from liquid drops on ceramics or glass and then raised by 28% (the median by which the solid metals' calculated surface energies exceed their liquids' measured surface tensions), and were 0.76 J/m² too high on average, most of all on nitrides, SiC and diamond, and their differences were worse than predicting none (1.04 against 0.54 J/m²). The dipole is unchecked. Where two metals' barriers were calculated to differ by 0.65 eV or more, the measured difference was typically a third of that, so a ranking of metals is the calculation's, and may not hold in real contacts. The 25 electron barriers that were calculated at 0.6 eV or less, with 1.5 eV or more for holes, were 0.5 eV too low on average. About a fifth of the library was added after this comparison: most of its magnets, ordered alloys and semimetals, every crystal of over 24 atoms, and those with Pr, Nd or a noble gas. Eleven electron barriers with those metals, seven of them Cr's, were then 0.77 eV off, or 0.43 without Cr on BN, which was 2.2 eV too low. Three more were stopped unfinished.", "properties": {"electron barrier": {"bar": "missed, with an error in a change of substrate of 0.63 eV, against a bar of 0.40 and 1.31 for predicting no change", "least_change_taken_as_resolved": "0.65 eV"}, "hole barrier": {"bar": "missed, with an error in a change of substrate of 0.80 eV, against a bar of 0.40 and 1.71 for predicting no change", "least_change_taken_as_resolved": "0.8 eV"}}, "failed": {"a barrier's change between two metals on one substrate": "an error of 0.44 eV, against a bar of 0.40 and 0.38 for predicting no change", "work of separation": "an error in a change of 1.04 J/m², against a bar of 0.45 and 0.54 for predicting no change"}}, "known_limit": "Against measurements of liquid metals on crystals with a gap, this method's works of separation did worse than predicting no change. They are those of ideal, clean faces, and can be many times the measured ones, above all on diamond, SiC and nitrides. Where our DFT code holds a lanthanide's 4f shell in the core, it uses pslibrary's PAW files with an added f projector. That projector was set by agreement with VASP, so a repeat in VASP isn't wholly independent. Where a line on other endings gives only their values, their warnings weren't printed. Such an ending may have a field, charge in its bands, next to no gap or rearranged atoms, as about half of those in a test of junctions did.", "warnings": ["The 4f electrons of Gd are held in the core, as for a trivalent atom.", "Nothing tests whether the two crystals would react, or whether this interface could be grown. Other faces, endings or oxygen contents can give very different values."], "caution": "Some of these results are doubtful; see the notes after them.", "substrate": {"formula": "GdVO4", "space_group": "I4_1/amd", "lattice_lengths_A": [7.159, 7.159, 6.317], "face": "(110)", "cells_in_the_ending": 1, "outer_planes_before_relaxing": "O₂, GdV at 0.9 Å, O₂ at 1.9 Å, O₂ at 2.5 Å", "hse06_gap_eV": 4.46, "spin_orbit_coupling_included": true, "bare_ionisation_energy_eV": 8.73, "bare_electron_affinity_eV": 4.27}, "film": {"formula": "Ti3SiC2", "space_group": "P6_3/mmc", "lattice_lengths_A": [3.066, 3.066, 17.651], "face": "(0001)", "cells_in_the_ending": 1, "outer_planes_before_relaxing": "Ti, C at 1.1 Å, Ti at 2.4 Å", "bare_work_function_eV": 4.84}, "fit": "4 cells of Ti₃SiC₂(0001) on 1 of GdVO₄(110), with [2-1-10] along [1-1-1], in 32.0 Å² and 96 atoms; the film is strained by +3.0% and −4.7% in the plane and +0.5% along its normal", "values": {"electron_barrier_eV": 0.55, "hole_barrier_eV": 3.91, "work_of_separation_J_per_m2": 2.83, "shortest_distance_across_A": 2.07, "interface_dipole_eV": 0.02}, "standard_errors": {"electron_barrier_eV": 0.2, "hole_barrier_eV": 0.2}, "definitions": {"electron_barrier_eV": "The substrate's conduction edge less the Fermi level.", "hole_barrier_eV": "The Fermi level less the substrate's valence edge.", "work_of_separation_J_per_m2": "The energy to part the interface into two relaxed slabs, with the film still strained.", "shortest_distance_across_A": "The shortest distance between an atom of the substrate and one of the film.", "interface_dipole_eV": "How far joining raises the film's levels against the substrate's, from where a common vacuum level puts them.", "standard_errors": "Rough allowances for tied endings, a field in a slab or charge in r²SCAN's bands. They aren't statistical, and leave out the method's own error."}, "search": ["the learned potential PET-MAD, with D3's dispersion, relaxed 32 placings of 2 pairs of endings, and has a work of separation of 3.14 J/m² for this one", "GdVO₄ ends, before relaxing and in one cell of its face, in O₂, GdV at 0.9 Å, O₂ at 1.9 Å, O₂ at 2.5 Å", "Ti₃SiC₂ ends, before relaxing and in one cell of its face, in Ti, C at 1.1 Å, Ti at 2.4 Å", "the potential has no spin, and was given Y in place of Gd"], "other_endings": ["in the same DFT with Ti₃SiC₂ ending in Si, Ti at 2.0 Å, which ranks 1.11 J/m² behind: electron barrier 0.44 eV, hole barrier 4.02 eV, dipole +0.11 eV and work of separation 1.46 J/m²"], "bonding": "shortest distance across 2.07 Å (Ti–O, the film's atom first); contacts within 1.17 times their covalent radii and 0.7 Å of both atoms' shortest: Ti–O 18.8 per nm² at 2.07–2.26 Å", "structure": {"cell_A": [[5.967, 0.0, 0.0], [-2.623, 5.359, 0.0], [0.0, 0.0, 50.4]], "symbols": "O O Gd V O O O O Gd V O O O O Gd V O O O O Gd V O O O O Gd V O O O O Gd V O O O O Gd V O O O O Gd V O O Si Ti C Ti C Ti Si Ti C Ti C Ti Si Ti C Ti C Ti Si Ti C Ti C Ti Si Ti C Ti C Ti Si Ti C Ti C Ti Si Ti C Ti C Ti Si Ti C Ti C Ti", "substrate_atoms": 48, "positions_from_the_learned_potential_A": [[4.64, 1.23, 6.74], [-1.29, 4.13, 6.74], [2.98, 0.0, 7.84], [-1.31, 2.68, 7.61], [3.22, 2.31, 8.55], [0.12, 3.05, 8.56], [1.38, 0.43, 9.3], [1.96, 4.94, 9.31], [1.67, 2.68, 10.17], [-0.0, 0.0, 10.22], [-0.2, 1.41, 11.14], [3.54, 3.94, 11.13], [0.55, 3.94, 11.77], [2.79, 1.42, 11.77], [-1.31, 2.68, 12.69], [2.98, -0.0, 12.69], [-1.01, 4.93, 13.62], [4.35, 0.43, 13.62], [3.04, 3.11, 14.29], [0.3, 2.25, 14.29], [0.0, 0.0, 15.22], [1.67, 2.68, 15.22], [1.46, 4.1, 16.16], [1.88, 1.26, 16.16], [4.87, 1.26, 16.83], [-1.52, 4.1, 16.83], [2.98, -0.0, 17.76], [-1.31, 2.68, 17.76], [3.29, 2.25, 18.69], [0.06, 3.11, 18.69], [1.37, 0.43, 19.36], [1.98, 4.93, 19.36], [1.67, 2.68, 20.29], [0.0, -0.0, 20.29], [-0.2, 1.41, 21.24], [3.55, 3.95, 21.26], [0.56, 3.93, 21.86], [2.74, 1.43, 21.86], [-1.29, 2.68, 22.8], [2.96, 0.01, 22.74], [-0.94, 4.88, 23.76], [4.3, 0.5, 23.68], [3.12, 3.12, 24.44], [0.4, 2.12, 24.48], [3.26, 5.27, 24.96], [1.75, 2.53, 25.48], [1.75, 4.2, 26.49], [3.11, 1.63, 26.63], [1.82, 4.34, 43.66], [3.28, 3.42, 41.54], [1.74, 2.52, 40.42], [1.86, 4.3, 39.13], [3.3, 3.41, 37.84], [1.76, 2.51, 36.72], [1.92, 4.27, 34.69], [1.76, 2.51, 32.66], [3.3, 3.41, 31.55], [1.88, 4.32, 30.27], [1.73, 2.54, 29.0], [3.24, 3.36, 27.86], [-1.17, 4.34, 43.66], [0.29, 3.42, 41.54], [4.72, 2.52, 40.42], [-1.12, 4.3, 39.13], [0.32, 3.41, 37.84], [-1.22, 2.51, 36.72], [-1.06, 4.27, 34.69], [-1.22, 2.51, 32.66], [0.31, 3.41, 31.55], [-1.13, 4.3, 30.23], [4.73, 2.51, 28.94], [0.36, 3.46, 27.88], [3.13, 1.66, 43.66], [4.59, 0.75, 41.54], [0.43, 5.2, 40.42], [3.18, 1.62, 39.13], [4.61, 0.73, 37.84], [0.45, 5.19, 36.72], [3.23, 1.59, 34.69], [0.45, 5.19, 32.66], [4.61, 0.73, 31.56], [3.18, 1.63, 30.27], [0.41, 5.21, 28.97], [4.5, 0.71, 27.83], [0.15, 1.66, 43.66], [1.6, 0.75, 41.54], [3.41, 5.2, 40.42], [0.19, 1.62, 39.13], [1.63, 0.73, 37.84], [-2.53, 5.19, 36.72], [0.25, 1.59, 34.69], [-2.53, 5.19, 32.66], [1.63, 0.73, 31.55], [0.18, 1.61, 30.25], [3.4, 5.2, 28.96], [1.62, 0.83, 27.84]], "relaxed_positions_A": [[4.64, 1.23, 6.74], [-1.29, 4.13, 6.74], [2.98, 0.0, 7.84], [-1.31, 2.68, 7.61], [3.22, 2.31, 8.55], [0.12, 3.05, 8.56], [1.38, 0.43, 9.3], [1.96, 4.94, 9.31], [1.67, 2.68, 10.17], [-0.0, 0.0, 10.22], [-0.2, 1.41, 11.14], [3.54, 3.94, 11.13], [0.55, 3.94, 11.77], [2.79, 1.42, 11.77], [-1.31, 2.68, 12.69], [2.98, 0.0, 12.69], [-1.01, 4.93, 13.62], [4.35, 0.43, 13.62], [3.04, 3.11, 14.29], [0.3, 2.25, 14.29], [0.0, 0.0, 15.22], [1.67, 2.68, 15.22], [1.46, 4.1, 16.16], [1.88, 1.26, 16.16], [4.87, 1.26, 16.83], [-1.52, 4.1, 16.83], [2.98, 0.0, 17.76], [-1.31, 2.68, 17.76], [3.29, 2.25, 18.69], [0.06, 3.11, 18.69], [1.37, 0.43, 19.36], [1.98, 4.93, 19.36], [1.67, 2.68, 20.29], [0.0, 0.0, 20.29], [-0.21, 1.41, 21.22], [3.56, 3.96, 21.25], [0.57, 3.94, 21.86], [2.76, 1.43, 21.87], [-1.29, 2.68, 22.88], [2.99, 0.01, 22.76], [-0.9, 4.89, 23.79], [4.36, 0.47, 23.67], [3.11, 3.11, 24.48], [0.44, 2.12, 24.51], [3.29, 5.23, 25.07], [1.73, 2.53, 25.59], [1.73, 4.24, 26.61], [3.0, 1.65, 26.73], [1.74, 4.37, 43.74], [3.2, 3.45, 41.62], [1.66, 2.54, 40.5], [1.79, 4.33, 39.21], [3.23, 3.43, 37.92], [1.69, 2.53, 36.8], [1.85, 4.29, 34.77], [1.69, 2.53, 32.74], [3.23, 3.43, 31.63], [1.8, 4.34, 30.35], [1.66, 2.56, 29.09], [3.2, 3.41, 27.97], [-1.24, 4.37, 43.74], [0.22, 3.45, 41.62], [4.65, 2.54, 40.5], [-1.19, 4.33, 39.21], [0.25, 3.43, 37.92], [-1.29, 2.53, 36.8], [-1.14, 4.29, 34.77], [-1.29, 2.53, 32.74], [0.24, 3.43, 31.63], [-1.2, 4.32, 30.33], [4.67, 2.52, 29.02], [0.27, 3.48, 27.94], [3.05, 1.69, 43.74], [4.51, 0.77, 41.62], [0.35, 5.22, 40.5], [3.1, 1.65, 39.21], [4.54, 0.75, 37.92], [0.38, 5.21, 36.8], [3.16, 1.61, 34.77], [0.38, 5.21, 32.74], [4.54, 0.75, 31.63], [3.11, 1.65, 30.36], [0.35, 5.23, 29.06], [4.42, 0.72, 27.92], [0.07, 1.69, 43.74], [1.53, 0.77, 41.62], [3.34, 5.22, 40.5], [0.12, 1.65, 39.21], [1.56, 0.75, 37.92], [-2.6, 5.21, 36.8], [0.18, 1.61, 34.77], [-2.6, 5.21, 32.74], [1.55, 0.75, 31.63], [0.11, 1.64, 30.33], [3.33, 5.22, 29.03], [1.56, 0.82, 27.95]], "largest_force_eV_per_A": 0.068}, "notes_on_the_results": {"warnings": ["The Fermi level has reached r²SCAN's own conduction band, whose carriers hold it back, so the barriers are less sure. The edges are read just behind the relaxed atoms.", "The interface has rearranged, moving an atom of O in GdVO₄ by 1.3 Å. The work includes that, and another search could end elsewhere."]}, "run_times": ["structure search with the learned potential PET-MAD and D3 (96 atoms): 205 s on 16 vCPUs (Intel Xeon).", "r²SCAN+rVV10 potentials and edges of a bulk crystal in our DFT code (12 atoms): 6 s on 16 vCPUs (AMD EPYC).", "HSE06 band edges of a bulk crystal in our DFT code (12 atoms): 31 s on 16 vCPUs (AMD EPYC).", "r²SCAN+rVV10 relaxation of a slab in our DFT code, 3 runs (48 to 96 atoms): 102 to 2,804 s each on 16 vCPUs (AMD EPYC).", "r²SCAN+rVV10 single point of a slab in our DFT code, 3 runs (48 to 96 atoms): 94 to 2,037 s each on 16 vCPUs (AMD EPYC).", "r²SCAN+rVV10 relaxation of a slab in our DFT code, 2 runs (48 atoms): 36 to 52 s each on 16 vCPUs (AMD EPYC).", "r²SCAN+rVV10 single point of a slab in our DFT code, 2 runs (48 atoms): 36 to 77 s each on 16 vCPUs (AMD EPYC, Intel Xeon)."]}